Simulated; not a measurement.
{"formula": "Cs2LiLaAt6", "space_group": "Fm-3m", "property": "electric field gradients and quadrupole couplings", "method": {"name": "r²SCAN+rVV10", "program": "dft", "known_error": "In our tests on 74 crystals, 83 quadrupole couplings of various elements lay typically 10% from the measured ones, and within 25% four times in five, though small ones can be far off."}, "notes": ["The gradients are for atoms at rest. Vzz is the tensor's principal value of largest size.", "Spin–orbit coupling is left out, which can move the gradients at and beside At. In our tests it moved some heavy elements' by next to nothing, and Bi's in Bi₂Se₃ by over half.", "We haven't compared a gradient at At with measurement, so the known error doesn't cover it.", "The remaining notes are on the crystal's structure and ground state.", "Nearly all the compounds of At from which the hull is built are copies of like elements' compounds, so a missing competing phase is likelier than usual.", "Spin–orbit coupling, left out unless a result names it, is strong in At. In our r²SCAN tests it raised four astatides' formation energies by 0.2 eV per At atom, lowered KAtF₄'s by as much, and narrowed the astatides' gaps by up to 0.9 eV.", "The gap in r²SCAN+rVV10 is typically 20 to 30% too narrow, by our tests.", "With spin–orbit coupling a gap in r²SCAN+rVV10 is usually too narrow, so it needn't be nearer the real one than the gap without."], "structure": {"cell": {"a": 12.412}, "sites": [["Cs", "8c", 0.25, 0.25, 0.25], ["Li", "4a", 0, 0, 0], ["La", "4b", 0.5, 0.5, 0.5], ["At", "24e", 0.2416, 0, 0]], "relaxed_in": "r²SCAN+rVV10", "starting_structure": "a guess, made by putting other elements into another crystal's structure, with its cell estimated from like compounds, by learned potentials and a fit to DFT's volumes"}, "values": {"sites": {"Cs": {"Vzz_1e21_V_per_m2": 0.0}, "Li": {"Vzz_1e21_V_per_m2": 0.0}, "La": {"Vzz_1e21_V_per_m2": 0.0}, "At": {"Vzz_1e21_V_per_m2": 22.6, "asymmetry": 0.0, "Vzz_axis": "along ⟨100⟩ (along its bonds to La and Li)"}}}, "ground_state": {"method": "r²SCAN+rVV10", "program": "dft", "energy_above_hull_meV_per_atom": 23, "magnetic_order": "none"}, "notes_on_the_results": {"notes": ["Among the atoms of At, Vzz lies along 3 different directions.", "By Löwdin's projections, At's p orbital along the axis of Vzz holds 1.73 electrons, and the two across it 1.83 each on average. These counts move charge from anions to cations, so they compare only between sites with like neighbours, and to about 0.03 electron. In our tests an imbalance of under 0.2 electron followed the gradient poorly."]}, "run_times": {"this_property": ["r²SCAN+rVV10 single point with electric field gradients (10 atoms, 5×5×5 k-mesh): 37 s on 4 vCPUs (Intel Xeon).", "r²SCAN+rVV10 single point (10 atoms, 5×5×5 k-mesh): 35 s on 4 vCPUs (Intel Xeon).", "Together these used 4.8 vCPU-minutes."]}}